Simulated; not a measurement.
{"property": "energy of a planar fault in a random alloy", "host": "Al", "host_structure": "fcc", "alloy": "Al(1−x)Ag(x) at x = 0.167", "fault": "midpoint of the slip by 1/6[1 1 -2] on (1 1 1)", "series": ["The midpoint of the slip by 1/6[1 1 -2] on (1 1 1) in fcc Al(1−x)Ag(x)"], "definition": "The energy is the excess over the same cell before it slips, for each unit of area. The midpoint lies at or near the top of the slip's barrier. It's the mean over six planes, each slipped in turn, with no atoms changing places, and so with no segregation. The alloy is taken as random, in the host's structure, and needn't be stable so.", "method": "r²SCAN, with plane waves and PAW, in a leaning periodic cell of 72 atoms with no vacuum, and one fault in its 14 Å. The cell is a special quasirandom one of our own making, with as many guests in each plane, annealed so that their pairs, and the changes in those on slipping, are near a random alloy's. Its volume and atoms were relaxed. After each slip the atoms and the cell's height relaxed again, with each atomic plane's centre held sideways. The plane waves faded out smoothly about a cutoff of 420 eV, with Gaussian smearing of 0.2 eV, and energies are taken to zero width. It was relaxed on 4×4×3 k-points, and its energy is on 9×9×6. The DFT code's search for lower electronic states ran on each final structure, on the coarser mesh, and included magnetic ones. PBEsol and RPBE repeated every slip as single points on r²SCAN's structures, at 330 and 330 eV. The structures were scaled by 1.005 for PBEsol and 1.018 for RPBE, which brings the pure host to that functional's own volume. There is no spin–orbit coupling, and no vibration or temperature. r²SCAN took 3 such cells, from different seeds, and the energy is their mean. The other methods took the first alone, and add r²SCAN's change from that to the mean. The details below are the first's.", "known_errors": "The energy of slip hasn't been checked against measurements. Denser k-meshes moved three metallic alloys' energies by about 2 mJ/m² or less, which is up to a third of a small one. Six pure metals in this short cell were within 3 mJ/m² of their own records, which is 16% for Ag. Dilute cells from different seeds can be alike, and then understate the error. ", "fault_energy_mJ_per_m2": {"r2SCAN": 193, "PBEsol": 167, "RPBE": 144}, "by_cell_r2SCAN_mJ_per_m2": [192, 192, 194], "by_slip_mJ_per_m2": {"r2SCAN": [180, 175, 198, 202, 200, 197], "PBEsol": [159, 152, 171, 174, 172, 170], "RPBE": [134, 128, 146, 152, 151, 147]}, "standard_deviation_of_single_slips_r2SCAN_mJ_per_m2": 11.4, "at_the_fault_r2SCAN": {"on_the_coarser_mesh_mJ_per_m2": 188, "bonds_across_a_plane": {"Ag–Ag": {"count": 0.7, "mean_ang": 2.868}, "Ag–Al": {"count": 6.7, "mean_ang": 2.791}, "Al–Al": {"count": 16.7, "mean_ang": 2.786}}}, "before_the_slip_r2SCAN": {"a_ang": 4.02, "a_over_the_host's": 1.0063, "bonds_in_the_cell": {"Ag–Ag": {"count": 12.0, "mean_ang": 2.918}, "Ag–Al": {"count": 120.0, "mean_ang": 2.837}, "Al–Al": {"count": 300.0, "mean_ang": 2.842}}, "cell_ang": [[8.528, -4.924, 0.0], [0.0, 9.847, 0.0], [0.0, 0.0, 13.926]], "atoms_ang": ["Al 1.423 0.844 1.166", "Al 2.878 3.293 1.173", "Al 4.266 0.791 1.141", "Ag 5.741 3.206 1.131", "Al 7.113 0.793 1.157", "Al 0.009 8.210 1.167", "Al 1.418 5.748 1.149", "Al 2.825 -1.633 1.162", "Ag 4.240 5.770 1.142", "Al 5.673 -1.650 1.162", "Al 7.101 -4.101 1.154", "Al 0.013 3.275 1.167", "Al 2.831 1.626 3.493", "Ag 4.250 4.045 3.528", "Al 5.697 1.614 3.499", "Al 7.102 4.086 3.489", "Al 0.032 6.548 3.487", "Al 1.409 -0.830 3.478", "Al 2.877 6.548 3.480", "Al 4.263 -0.791 3.477", "Ag 5.731 -3.248 3.462", "Al 7.117 -0.805 3.473", "Al -0.002 1.634 3.473", "Al 1.424 4.110 3.472", "Al 0.006 -0.020 5.790", "Al 1.423 2.449 5.807", "Al 2.857 0.030 5.804", "Al 4.280 2.472 5.820", "Al 5.707 0.039 5.833", "Al 7.106 2.478 5.802", "Al 0.000 4.925 5.798", "Al 1.426 7.372 5.781", "Al 2.821 4.910 5.812", "Ag 4.228 -2.403 5.821", "Al 5.669 4.972 5.781", "Ag 7.166 -2.451 5.853", "Al 1.443 0.834 8.128", "Al 2.843 3.281 8.122", "Al 4.275 0.834 8.133", "Al 5.683 3.312 8.092", "Al 7.109 0.848 8.127", "Ag 0.034 8.251 8.109", "Ag 1.416 5.711 8.151", "Al 2.851 -1.636 8.125", "Al 4.263 5.718 8.119", "Al 5.681 -1.653 8.113", "Al 7.098 -4.117 8.139", "Al -0.020 3.289 8.149", "Al 2.826 1.642 10.437", "Al 4.278 4.104 10.444", "Ag 5.655 1.662 10.449", "Al 7.091 4.111 10.462", "Al -0.008 6.582 10.429", "Al 1.404 -0.823 10.467", "Al 2.859 6.554 10.431", "Ag 4.239 -0.879 10.439", "Al 5.702 -3.295 10.433", "Al 7.088 -0.820 10.424", "Al -0.004 1.655 10.445", "Al 1.413 4.101 10.456", "Al -0.007 0.005 12.759", "Al 1.437 2.461 12.772", "Al 2.823 -0.015 12.779", "Al 4.260 2.447 12.762", "Al 5.667 -0.037 12.763", "Al 7.092 2.473 12.753", "Ag -0.052 4.935 12.757", "Al 1.381 7.385 12.749", "Ag 2.845 4.921 12.710", "Al 4.263 -2.469 12.775", "Al 5.681 4.947 12.780", "Al 7.108 -2.468 12.770"]}, "run_times": ["r²SCAN relaxation of the perfect crystal, in the DFT code (1 atoms): 9 s on 8 vCPUs (AMD EPYC).", "r²SCAN relaxation and single point of the perfect alloy, in the DFT code, 3 runs (72 atoms): 536 to 971 s each on 16 vCPUs (AMD EPYC).", "r²SCAN relaxation and single point of the alloy, slipped on one plane, in the DFT code, 18 runs (72 atoms): 426 to 888 s each on 16 vCPUs (AMD EPYC).", "PBEsol search for the perfect crystal's volume, in the DFT code (1 atoms): 4 s on 8 vCPUs (AMD EPYC).", "PBEsol single points on r²SCAN's structures, in the DFT code, 7 runs (72 atoms): 150 to 210 s each on 16 vCPUs (AMD EPYC).", "RPBE search for the perfect crystal's volume, in the DFT code (1 atoms): 5 s on 8 vCPUs (AMD EPYC).", "RPBE single points on r²SCAN's structures, in the DFT code, 7 runs (72 atoms): 163 to 208 s each on 16 vCPUs (AMD EPYC)."]}